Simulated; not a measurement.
{"material": "Fm-3m KI(100) on F-43m BAs(110)", "family": "junctions of semiconductors and insulators", "design": {"substrate": "BAs", "film": "KI", "fit": 1}, "method": "One abrupt interface between two stoichiometric slabs in vacuum, at 0 K, with the film strained to the substrate. Indices are on the axes of each space group's standard setting. Each crystal was relaxed beforehand in r²SCAN+rVV10 in VASP. The learned potential PET-MAD ranked its faces and endings, and with D3 chose the arrangement, and but for magnetic metals and some other magnets set the film's thinning and inner displacements and each slab's far face, which DFT holds as they are. r²SCAN+rVV10 in our DFT code (PAW, 480 eV, dipole correction) relaxed up to 6 Å on each side of the interface, and the same atoms of each slab alone, for up to three pairs of endings. The values are those of the pair with the highest work of separation less the cost of its two cuts, which is the potential's less what the bare slabs gain in DFT. Band edges are those of the unstrained bulk crystals in HSE06, plus any spin–orbit shift from r²SCAN in VASP, lined up by the atoms' potentials in each slab's middle, and followed to the interface along any field there.", "check_against_measurements": {"summary": "The valence offsets were compared with published measurements on 103 pairs, whatever face was measured, and the conduction offsets on 40, many of them derived from measured gaps. They were 0.91 and 0.93 eV off (root mean square). Half of the valence offsets were within 0.38 eV, but 19 missed by over 1 eV, and the worst by 3.9 eV. Sorted afterwards, those with a face that is said to be made neutral by a partly filled plane, or with a warning of a field, did no better than predicting no change, and those with a gap of over 6 eV were about 1.2 eV off. The work and the dipole are unchecked. About a fifth of the library was added after this comparison: most of its magnets, ordered alloys and semimetals, every crystal of over 24 atoms, and those with Pr, Nd or a noble gas.", "properties": {"valence offset": {"bar": "missed, with a mean error in a change of 0.92 eV, against a bar of 0.35 and 1.76 for predicting no change", "least_change_taken_as_resolved": "0.95 eV"}, "conduction offset": {"bar": "missed, with a mean error in a change of 0.70 eV, against a bar of 0.35 and 1.42 for predicting no change", "least_change_taken_as_resolved": "0.95 eV"}}}, "known_limit": "Our DFT code often warns that a k-mesh, which is shifted off Γ, lacks the crystal's symmetry. For 107 bulk crystals with that warning, the HSE06 gaps were within 0.1 eV of VASP's. Its effect on the slabs is untested.", "warnings": ["Nothing tests how far the two crystals would react in time, or whether this interface could be grown. Other faces, endings or oxygen contents can give very different values."], "substrate": {"formula": "BAs", "space_group": "F-43m", "lattice_lengths_A": [4.78, 4.78, 4.78], "face": "(110)", "cells_in_the_ending": 1, "outer_planes_before_relaxing": "BAs, BAs at 1.7 Å", "on_the_relaxed_bare_face": "each element's outermost atom lies at a depth of 0.0 Å for As and 0.5 Å for B", "hse06_gap_eV": 1.75, "r2scan_rvv10_gap_without_spin_orbit_coupling_eV": 1.34, "spin_orbit_coupling_included": true, "bare_ionisation_energy_eV": 5.45, "bare_electron_affinity_eV": 3.7}, "film": {"formula": "KI", "space_group": "Fm-3m", "lattice_lengths_A": [7.013, 7.013, 7.013], "face": "(100)", "cells_in_the_ending": 1, "outer_planes_before_relaxing": "KI, KI at 3.5 Å", "on_the_relaxed_bare_face": "each element's outermost atom lies at a depth of 0.0 Å for I and 0.1 Å for K", "note": "The lattice lengths are the unstrained crystal's, and the bare levels the strained film's.", "hse06_gap_eV": 4.71, "r2scan_rvv10_gap_without_spin_orbit_coupling_eV": 4.57, "spin_orbit_coupling_included": true, "bare_ionisation_energy_eV": 5.92, "bare_electron_affinity_eV": 1.21}, "fit": "2 cells of KI(100) on 3 of BAs(110), with [011] along [001], in 48.5 Å² and 108 atoms; the film is strained by +2.2% and −3.6% in the plane and +0.3% along its normal", "values": {"valence_offset_eV": -0.88, "conduction_offset_eV": 2.07, "work_of_separation_J_per_m2": 0.27, "shortest_distance_across_A": 3.39, "interface_dipole_eV": -0.41, "alignment": "straddling (type I), with the lower conduction edge in BAs and the higher valence edge in BAs"}, "standard_errors": {}, "definitions": {"valence_offset_eV": "The film's valence edge less the substrate's.", "conduction_offset_eV": "The film's conduction edge less the substrate's.", "work_of_separation_J_per_m2": "The energy to part the interface into two relaxed slabs, with the film still strained.", "shortest_distance_across_A": "The shortest distance between an atom of the substrate and one of the film.", "interface_dipole_eV": "How far joining raises the film's levels against the substrate's, from where a common vacuum level puts them."}, "search": ["the learned potential PET-MAD, with D3's dispersion, relaxed 32 placings, and has a work of separation of 0.33 J/m² for this one", "BAs ends, before relaxing and in one cell of its face, in BAs, BAs at 1.7 Å", "KI ends, before relaxing and in one cell of its face, in KI, KI at 3.5 Å"], "other_endings": [], "bonding": "shortest distance across 3.39 Å (K–As, the film's atom first); contacts within 1.17 times their covalent radii and 0.7 Å of both atoms' shortest: K–As 6.2 per nm² at 3.39–3.69 Å", "structure": {"cell_A": [[0.0, 4.78, 0.0], [-10.141, 0.0, 0.0], [0.0, 0.0, 57.6]], "symbols": "B As B As B As B As B As B As B As B As B As B As B As B As B As B As B As B As B As B As B As B As B As B As B As B As B As B As B As B As B As B As B As B As B As B As B As B As B As B As B As B As B As B As K I K I K I K I K I K I K I K I K I K I K I K I", "substrate_atoms": 84, "positions_from_the_learned_potential_A": [[-5.07, 2.12, 7.78], [-6.76, 1.12, 7.26], [-6.76, 4.78, 9.08], [-5.07, 3.61, 9.1], [-5.07, 2.38, 10.8], [-6.76, 1.19, 10.78], [-6.76, 0.0, 12.48], [-5.07, 3.59, 12.48], [-5.07, 2.39, 14.17], [-6.76, 1.2, 14.17], [-6.76, 0.0, 15.86], [-5.07, 3.59, 15.86], [-5.07, 2.39, 17.55], [-6.76, 1.2, 17.55], [-6.76, 4.78, 19.24], [-5.07, 3.59, 19.24], [-5.07, 2.39, 20.93], [-6.76, 1.2, 20.93], [-6.76, 0.0, 22.62], [-5.07, 3.59, 22.62], [-5.07, 2.39, 24.31], [-6.76, 1.2, 24.31], [-6.76, 4.77, 25.98], [-5.07, 3.58, 25.99], [-5.08, 2.38, 27.69], [-6.76, 1.22, 27.68], [-6.76, 4.51, 29.0], [-5.08, 3.5, 29.51], [-1.69, 2.12, 7.78], [-3.38, 1.12, 7.26], [-3.38, 4.78, 9.08], [-1.69, 3.61, 9.1], [-1.69, 2.38, 10.8], [-3.38, 1.19, 10.78], [-3.38, 0.0, 12.48], [-1.69, 3.59, 12.48], [-1.69, 2.39, 14.17], [-3.38, 1.2, 14.17], [-3.38, 0.0, 15.86], [-1.69, 3.59, 15.86], [-1.69, 2.39, 17.55], [-3.38, 1.2, 17.55], [-3.38, 4.78, 19.24], [-1.69, 3.59, 19.24], [-1.69, 2.39, 20.93], [-3.38, 1.2, 20.93], [-3.38, 0.0, 22.62], [-1.69, 3.59, 22.62], [-1.69, 2.39, 24.31], [-3.38, 1.2, 24.31], [-3.38, 4.77, 25.98], [-1.69, 3.58, 26.0], [-1.69, 2.38, 27.7], [-3.39, 1.22, 27.69], [-3.39, 4.52, 29.02], [-1.69, 3.51, 29.51], [-8.45, 2.12, 7.78], [-0.0, 1.12, 7.26], [-0.0, 4.78, 9.08], [-8.45, 3.61, 9.1], [-8.45, 2.38, 10.8], [-10.14, 1.19, 10.78], [0.0, 0.0, 12.48], [-8.45, 3.59, 12.48], [-8.45, 2.39, 14.17], [0.0, 1.2, 14.17], [0.0, 0.0, 15.86], [-8.45, 3.59, 15.86], [-8.45, 2.39, 17.55], [0.0, 1.2, 17.55], [0.0, 4.78, 19.24], [-8.45, 3.59, 19.24], [-8.45, 2.39, 20.93], [0.0, 1.2, 20.93], [0.0, 0.0, 22.62], [-8.45, 3.59, 22.62], [-8.45, 2.39, 24.31], [0.0, 1.2, 24.31], [-10.14, 4.77, 25.98], [-8.45, 3.58, 25.99], [-8.45, 2.38, 27.69], [-10.14, 1.22, 27.69], [-10.13, 4.52, 29.02], [-8.44, 3.5, 29.51], [-4.35, 0.67, 50.28], [-6.89, 3.06, 50.34], [-6.88, 3.06, 46.83], [-4.35, 0.67, 46.81], [-4.36, 0.66, 43.32], [-6.89, 3.05, 43.32], [-6.89, 3.05, 39.8], [-4.36, 0.66, 39.8], [-4.36, 0.65, 36.26], [-6.89, 3.04, 36.29], [-6.88, 3.02, 32.67], [-4.33, 0.65, 32.84], [-9.42, 0.67, 50.28], [-1.82, 3.06, 50.34], [-1.81, 3.06, 46.83], [-9.42, 0.67, 46.81], [-9.43, 0.66, 43.32], [-1.82, 3.05, 43.32], [-1.82, 3.05, 39.8], [-9.43, 0.66, 39.8], [-9.42, 0.65, 36.25], [-1.82, 3.04, 36.34], [-1.82, 3.02, 32.84], [-9.44, 0.65, 32.81]], "relaxed_positions_A": [[-5.07, 2.12, 7.78], [-6.76, 1.12, 7.26], [-6.76, 4.78, 9.08], [-5.07, 3.61, 9.1], [-5.07, 2.38, 10.8], [-6.76, 1.19, 10.78], [-6.76, 0.0, 12.48], [-5.07, 3.59, 12.48], [-5.07, 2.39, 14.17], [-6.76, 1.2, 14.17], [-6.76, 0.0, 15.86], [-5.07, 3.59, 15.86], [-5.07, 2.39, 17.55], [-6.76, 1.2, 17.55], [-6.76, 4.78, 19.24], [-5.07, 3.59, 19.24], [-5.07, 2.39, 20.93], [-6.76, 1.2, 20.93], [-6.76, 0.0, 22.62], [-5.07, 3.59, 22.62], [-5.07, 2.39, 24.31], [-6.76, 1.2, 24.31], [-6.76, 4.77, 25.98], [-5.07, 3.58, 26.0], [-5.07, 2.39, 27.69], [-6.76, 1.22, 27.68], [-6.76, 4.5, 28.99], [-5.08, 3.49, 29.53], [-1.69, 2.12, 7.78], [-3.38, 1.12, 7.26], [-3.38, 4.78, 9.08], [-1.69, 3.61, 9.1], [-1.69, 2.38, 10.8], [-3.38, 1.19, 10.78], [-3.38, 0.0, 12.48], [-1.69, 3.59, 12.48], [-1.69, 2.39, 14.17], [-3.38, 1.2, 14.17], [-3.38, 0.0, 15.86], [-1.69, 3.59, 15.86], [-1.69, 2.39, 17.55], [-3.38, 1.2, 17.55], [-3.38, 4.78, 19.24], [-1.69, 3.59, 19.24], [-1.69, 2.39, 20.93], [-3.38, 1.2, 20.93], [-3.38, 0.0, 22.62], [-1.69, 3.59, 22.62], [-1.69, 2.39, 24.31], [-3.38, 1.2, 24.31], [-3.38, 4.77, 25.99], [-1.69, 3.58, 26.01], [-1.69, 2.39, 27.71], [-3.38, 1.22, 27.69], [-3.39, 4.51, 29.03], [-1.69, 3.51, 29.54], [-8.45, 2.12, 7.78], [-0.0, 1.12, 7.26], [-0.0, 4.78, 9.08], [-8.45, 3.61, 9.1], [-8.45, 2.38, 10.8], [-10.14, 1.19, 10.78], [0.0, 0.0, 12.48], [-8.45, 3.59, 12.48], [-8.45, 2.39, 14.17], [0.0, 1.2, 14.17], [0.0, 0.0, 15.86], [-8.45, 3.59, 15.86], [-8.45, 2.39, 17.55], [0.0, 1.2, 17.55], [0.0, 4.78, 19.24], [-8.45, 3.59, 19.24], [-8.45, 2.39, 20.93], [0.0, 1.2, 20.93], [0.0, 0.0, 22.62], [-8.45, 3.59, 22.62], [-8.45, 2.39, 24.31], [0.0, 1.2, 24.31], [-10.14, 4.77, 25.99], [-8.45, 3.58, 26.0], [-8.45, 2.39, 27.69], [-10.14, 1.21, 27.7], [-10.13, 4.51, 29.04], [-8.44, 3.49, 29.52], [-4.35, 0.65, 50.25], [-6.89, 3.04, 50.32], [-6.88, 3.04, 46.8], [-4.35, 0.65, 46.78], [-4.35, 0.64, 43.29], [-6.89, 3.03, 43.29], [-6.89, 3.03, 39.77], [-4.35, 0.64, 39.77], [-4.36, 0.64, 36.25], [-6.89, 3.03, 36.23], [-6.87, 2.99, 32.71], [-4.31, 0.62, 32.74], [-9.42, 0.65, 50.25], [-1.82, 3.04, 50.32], [-1.81, 3.04, 46.8], [-9.42, 0.65, 46.78], [-9.42, 0.64, 43.29], [-1.82, 3.03, 43.29], [-1.82, 3.03, 39.77], [-9.42, 0.64, 39.77], [-9.42, 0.64, 36.24], [-1.82, 3.03, 36.32], [-1.82, 2.99, 32.89], [-9.46, 0.62, 32.69]], "largest_force_eV_per_A": 0.014}, "run_times": ["structure search with the learned potential PET-MAD and D3 (108 atoms): 234 s on 16 vCPUs (AMD EPYC).", "r²SCAN+rVV10 potentials and edges of a bulk crystal in our DFT code, 2 runs (2 atoms): 4 s each on 16 vCPUs (AMD EPYC).", "HSE06 band edges of a bulk crystal in our DFT code, 2 runs (2 atoms): 7 to 8 s each on 16 vCPUs (AMD EPYC, Intel Xeon).", "r²SCAN+rVV10 relaxation of a slab in our DFT code, 3 runs (24 to 108 atoms): 23 to 261 s each on 16 vCPUs (Intel Xeon).", "r²SCAN+rVV10 single point of a slab in our DFT code, 3 runs (24 to 108 atoms): 25 to 209 s each on 16 vCPUs (Intel Xeon)."]}